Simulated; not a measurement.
{"formula": "Sr6N3Br2Cl", "space_group": "P-3m1", "property": "Bader charges", "method": {"name": "r²SCAN, with Bader's analysis of the density", "program": "our DFT code", "known_error": "In our tests on over 100 crystals, our DFT code's and VASP's mean charges of an element differed by 0.01 e in the median, and by about 0.3 e at most, in perchlorates, where our DFT code's match a calculation with all the electrons."}, "notes": ["A Bader charge is not an oxidation state: in a salt it's usually smaller, and in an alloy it also counts how the atoms share the space.", "Our own script averages the atoms' charges, and gives any maximum of the density on a bond between two like atoms of a non-metal or metalloid to those atoms.", "The remaining notes are on the crystal's structure and ground state.", "The gap in r²SCAN is typically 20 to 30% too narrow, by our tests."], "structure": {"cell": {"a": 3.918, "c": 21.691}, "sites": [["Sr", "2c", 0, 0, 0.2771], ["Sr", "2d", "1/3", "2/3", 0.0615], ["Sr", "2d", "1/3", "2/3", 0.5999], ["N", "1a", 0, 0, 0], ["N", "2d", "1/3", "2/3", 0.3386], ["Br", "2d", "1/3", "2/3", 0.8307], ["Cl", "1b", 0, 0, 0.5]], "relaxed_in": "r²SCAN", "starting_structure": "a guess, made by putting other elements into another crystal's structure, and relaxing or resizing it with learned potentials"}, "values": {"mean_charges_e": {"Sr": 1.44, "N": -2.02, "Br": -0.85, "Cl": -0.87}, "mean_basin_volumes_Å3": {"Sr": 19.1, "N": 23.0, "Br": 36.3, "Cl": 31.9}}, "ground_state": {"method": "r²SCAN", "program": "our DFT code", "energy_above_hull_meV_per_atom": 0, "magnetic_order": "none"}, "run_times": {"this_property": ["Our DFT code, r²SCAN single point with Bader charges (12 atoms, 200 k-points): 17 s on 4 vCPUs (Intel Xeon)."]}}